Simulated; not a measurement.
{"property": "wetting of a surface by a metal: the energies of its first pseudomorphic layers", "metal": "Mo", "substrate": "Mg(0001)", "series": ["Whole layers on Mg(0001), by the metal", "Whole layers of Mo, by the substrate"], "slab": "The slab was cut from the bulk crystal, and its lowest 2 atoms are held. Its cell has 8 atoms.", "method": "Plane-wave PAW DFT, with a dipole correction, a 15×15 k-mesh and 0.15 eV of Gaussian smearing, from which the energies are extrapolated to none. r²SCAN+rVV10 (cutoff 450 eV) chose the structures. PBEsol (420 eV), rev-vdW-DF2 (420 eV) and RPBE (420 eV) relaxed those again wherever they give a value, with no wider search. Each of these has its own lattice constant, with r²SCAN+rVV10's c/a. In the DFT code each final energy had a search for lower electronic states with collinear spins, which doesn't try every magnetic order. There is no spin–orbit, zero-point or thermal term, and no vibrations were calculated. The free atom is in each method's lowest state, which needn't be the real atom's.", "search": "Each layer has one atom in the face's smallest cell. It was relaxed from each deep hollow of the best stack so far. Each method then relaxed the best again from a shifted start with no symmetry, while the other places may be saddles. The buried layer began as the first, with its atom and the substrate's top one swapped. The face's smallest cell allows nothing with a longer period, such as a slightly denser or looser layer, a dislocation, a ripple, or an alloy or antiferromagnetic order within a layer, any of which could lie lower. The clean face is unreconstructed too, which favours wetting where the real one reconstructs.", "definitions": "A layer's energy is the best stack's with it less the best without it, for each atom, over the unstrained bulk metal. If the first is negative, a whole layer is lower than large islands on this bare surface, so the metal wets it in equilibrium. If it's positive, this pseudomorphic layer alone doesn't wet.", "known_errors": "This method missed our own mark against measurements. In r²SCAN+rVV10 the first layer's sign gave the observed growth in 29 of 35 pairs, and wrongly said 'wets' in 1 and 'does not wet' in 5, while guessing that metals alone are wetted gets 29. Most of the latter misses are cobalt's. Real growth needn't be in equilibrium, and no nitride or carbide was among those pairs. On twelve of their own faces, metals' layers, which should be zero, were within 0.04 eV of it (about 1% of their cohesive energies). The smallest cell can hold a layer that isn't stable. Growing a stack layer by layer can miss a lower one. ", "layers'_energies_over_the_bulk_metal_eV": {"layer 1": {"r²SCAN+rVV10": 2.72, "PBEsol": 2.79, "rev-vdW-DF2": 2.68, "RPBE": 2.55}, "layer 2": {"r²SCAN+rVV10": -0.63, "PBEsol": -0.78, "rev-vdW-DF2": -0.73, "RPBE": -0.83}, "layer 3": {"r²SCAN+rVV10": 1.16, "PBEsol": 1.06, "rev-vdW-DF2": 1.01, "RPBE": 1.1}}, "agreement_on_the_sign": {"layer 1": "all 4 methods agree", "layer 2": "all 4 methods agree", "layer 3": "all 4 methods agree"}, "first_layer's_change_of_the_surface_energy_J_per_m2": {"r²SCAN+rVV10": 4.98, "PBEsol": 5.12, "rev-vdW-DF2": 4.87, "RPBE": 4.52}, "first_layer's_binding_against_free_atoms_eV": {"r²SCAN+rVV10": 3.27, "PBEsol": 4.33, "rev-vdW-DF2": 4.08, "RPBE": 3.1}, "first_layer_buried_under_the_substrate's_top_layer_over_lying_on_it_eV": {"r²SCAN+rVV10": -0.95, "PBEsol": -1.05, "rev-vdW-DF2": -1.01, "RPBE": -0.91}, "free_atom's_unpaired_electrons": {"r²SCAN+rVV10": 6.0, "PBEsol": 6.0, "rev-vdW-DF2": 6.0, "RPBE": 6.0}, "bulk_metal_cohesive_energy_eV": {"r²SCAN+rVV10": 5.99, "PBEsol": 7.12, "rev-vdW-DF2": 6.76, "RPBE": 5.65}, "in_r²SCAN+rVV10": {"surface_cell_ang": [[3.177, 0.0], [1.588, 2.751]], "bulk_metal": "bcc, with a = 3.143 Å", "principal_strains_of_the_layers_percent": {"against its own bcc (110)": [23.8, 1.1], "against fcc (111) at the same volume per atom": [13.4, 13.4]}, "clean_slab": {"work_function_eV": 3.81}, "with 1 layer": {"neighbours_beneath_from_the_first_layer_up": ["3 Mg at 2.86 Å, and straight above Mg at a depth of 4.81 Å"], "top_layer's_other_places_over_this_one_eV": {"3 Mg at 2.87 Å": 0.03}, "Hirshfeld_moments_from_the_first_layer_up_muB": [2.83], "top_layer's_d_band_centre_within_-10_to_8_eV_of_the_Fermi_level_eV": 0.12, "work_function_eV": 3.81, "atoms_ang": ["Mg 0.000 0.000 2.000", "Mg 3.177 1.834 4.570", "Mg 0.000 0.000 7.130", "Mg 3.177 1.834 9.686", "Mg 0.000 0.000 12.242", "Mg 3.177 1.834 14.794", "Mg 0.000 0.000 17.357", "Mg 3.177 1.834 19.971", "Mo 4.765 2.751 22.170"]}, "with 2 layers": {"neighbours_beneath_from_the_first_layer_up": ["3 Mg at 3.05 Å, and straight above Mg at a depth of 5.01 Å", "3 Mo at 2.44 Å, and straight above Mg at a depth of 4.05 Å"], "top_layer's_other_places_over_this_one_eV": {"3 Mo at 2.44 Å": 0.0}, "Hirshfeld_moments_from_the_first_layer_up_muB": [0.0, 0.0], "top_layer's_d_band_centre_within_-10_to_8_eV_of_the_Fermi_level_eV": -0.08, "work_function_eV": 3.72, "atoms_ang": ["Mg 0.000 0.000 2.000", "Mg 3.177 1.834 4.570", "Mg 0.000 0.000 7.129", "Mg 3.177 1.834 9.684", "Mg 0.000 0.000 12.243", "Mg 3.177 1.834 14.796", "Mg 0.000 0.000 17.353", "Mg 3.177 1.834 19.927", "Mo 4.765 2.751 22.365", "Mo 7.942 4.585 23.974"]}, "with 3 layers": {"neighbours_beneath_from_the_first_layer_up": ["3 Mg at 2.91 Å, and straight above Mg at a depth of 4.86 Å", "3 Mo at 2.64 Å, and straight above Mg at a depth of 4.16 Å", "3 Mo at 2.55 Å"], "top_layer's_other_places_over_this_one_eV": {"3 Mo at 2.52 Å, and straight above Mo at a depth of 3.57 Å": 0.06}, "Hirshfeld_moments_from_the_first_layer_up_muB": [0.0, 0.0, 0.0], "top_layer's_d_band_centre_within_-10_to_8_eV_of_the_Fermi_level_eV": 0.06, "work_function_eV": 4.61, "atoms_ang": ["Mg 0.000 0.000 2.000", "Mg 3.177 1.834 4.570", "Mg 0.000 -0.001 7.129", "Mg 3.177 1.832 9.681", "Mg 0.000 -0.003 12.237", "Mg 3.177 1.830 14.786", "Mg 0.000 -0.005 17.344", "Mg 3.177 1.828 19.940", "Mo 4.765 2.745 22.202", "Mo 7.942 4.579 24.102", "Mo 11.119 6.413 25.867"]}, "with the buried layer": {"top_atoms_ang": ["Mg 3.177 1.832 14.796", "Mg 0.000 -0.002 17.401", "Mo 3.177 1.832 19.641", "Mg 6.354 3.666 21.832"]}}, "run_times": ["r²SCAN+rVV10 relaxation of a bulk metal in the DFT code, 2 runs (1 to 2 atoms): 9 to 15 s each on 8 vCPUs (AMD EPYC).", "r²SCAN+rVV10 relaxation of a clean slab (8 atoms): 35 s on 16 vCPUs (AMD EPYC).", "r²SCAN+rVV10 relaxation of whole layers, with the search for lower states, in the DFT code, 8 runs (9 to 11 atoms): 81 to 346 s each on 8 vCPUs (AMD EPYC).", "r²SCAN+rVV10 relaxation of whole layers from a shifted start, with no symmetry, in the DFT code, 4 runs (9 to 11 atoms): 52 to 96 s each on 8 vCPUs (AMD EPYC).", "PBEsol relaxation of a bulk metal in the DFT code, 2 runs (1 to 2 atoms): 7 s each on 8 vCPUs (AMD EPYC).", "PBEsol relaxation of a clean slab (8 atoms): 5 s on 16 vCPUs (AMD EPYC).", "PBEsol relaxation of whole layers, with the search for lower states, in the DFT code, 4 runs (9 to 11 atoms): 31 to 56 s each on 8 vCPUs (AMD EPYC).", "PBEsol relaxation of whole layers from a shifted start, with no symmetry, in the DFT code, 4 runs (9 to 11 atoms): 28 to 51 s each on 8 vCPUs (AMD EPYC).", "rev-vdW-DF2 relaxation of a bulk metal in the DFT code, 2 runs (1 to 2 atoms): 7 to 13 s each on 8 vCPUs (AMD EPYC).", "rev-vdW-DF2 relaxation of a clean slab (8 atoms): 8 s on 16 vCPUs (AMD EPYC).", "rev-vdW-DF2 relaxation of whole layers, with the search for lower states, in the DFT code, 4 runs (9 to 11 atoms): 49 to 85 s each on 8 vCPUs (AMD EPYC).", "rev-vdW-DF2 relaxation of whole layers from a shifted start, with no symmetry, in the DFT code, 4 runs (9 to 11 atoms): 27 to 45 s each on 8 vCPUs (AMD EPYC).", "RPBE relaxation of a bulk metal in the DFT code, 2 runs (1 to 2 atoms): 7 s each on 8 vCPUs (AMD EPYC).", "RPBE relaxation of a clean slab (8 atoms): 5 s on 16 vCPUs (AMD EPYC).", "RPBE relaxation of whole layers, with the search for lower states, in the DFT code, 4 runs (9 to 11 atoms): 73 to 113 s each on 8 vCPUs (AMD EPYC).", "RPBE relaxation of whole layers from a shifted start, with no symmetry, in the DFT code, 4 runs (9 to 11 atoms): 26 to 72 s each on 8 vCPUs (AMD EPYC).", "r²SCAN+rVV10 single point of a clean slab, with the search for lower states, in the DFT code (8 atoms): 29 s on 16 vCPUs (AMD EPYC).", "r²SCAN+rVV10 states of a free atom in the DFT code (1 atoms): 25 s on 8 vCPUs (AMD EPYC).", "PBEsol single point of a clean slab, with the search for lower states, in the DFT code (8 atoms): 26 s on 16 vCPUs (AMD EPYC).", "PBEsol states of a free atom in the DFT code (1 atoms): 10 s on 8 vCPUs (AMD EPYC).", "rev-vdW-DF2 single point of a clean slab, with the search for lower states, in the DFT code (8 atoms): 26 s on 16 vCPUs (AMD EPYC).", "rev-vdW-DF2 states of a free atom in the DFT code (1 atoms): 18 s on 8 vCPUs (AMD EPYC).", "RPBE single point of a clean slab, with the search for lower states, in the DFT code (8 atoms): 23 s on 16 vCPUs (AMD EPYC).", "RPBE states of a free atom in the DFT code (1 atoms): 9 s on 8 vCPUs (AMD EPYC)."]}